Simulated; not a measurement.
{"formula": "V5RuGa2", "space_group": "P-4m2", "property": "magnetic ground state among collinear orders", "method": {"name": "r²SCAN", "program": "dft", "known_error": "On metals of V to Ni other than oxides and halides in our tests, it told rightly whether a magnet has a net moment or is an antiferromagnet in 82 of 96, made strong magnets' net moments 14% too large on average, and gave moments to 13 of 22 that have no magnetic order. Its competing phases and elements may have used one too. Put on one zero, their energies agreed within 0.13 meV per atom in nine of ten, but about one magnetic run in fifty ended in another state."}, "notes": ["The moments are spins alone, and a site's is that within a sphere whose radius is about 0.4 of its atom's shortest bond.", "A label such as V1 counts that element's sites, in the structure's order."], "caution": "Some of these results are doubtful; see the notes after them.", "structure": {"cell": {"a": 4.712, "c": 4.793}, "sites": [["V", "1a", 0, 0, 0], ["V", "4k", 0.2511, 0.5, 0.2508], ["Ru", "1d", 0, 0, 0.5], ["Ga", "2g", 0, 0.5, 0.7555]], "relaxed_in": "r²SCAN", "starting_structure": "a guess, made by putting other elements into another crystal's structure, and relaxing or resizing it with learned potentials"}, "values": {"magnetic_order": "ferromagnetic", "kind_of_order_is_decided_in_this_method": false, "net_moment_μB_per_formula_unit": 0.27, "magnetisation_T": 0.03, "site_moments_μB": {"V1": 0.1}, "spin_polarisation_at_fermi_level_percent": -15, "list_of_orders": [{"order": "parallel spins", "energy_meV_per_magnetic_atom": 0}, {"order": "no moments", "energy_meV_per_magnetic_atom": 2.0}]}, "ground_state": {"method": "r²SCAN", "program": "dft", "energy_above_hull_meV_per_atom": 0}, "notes_on_the_results": {"notes": ["By their coarse meshes of k-points, the list's energies can be several meV off.", "The polarisation is averaged over about 0.1 eV, and is negative since it favours the minority spin.", "The magnetic order is undecided, since the lowest states are too close to rank with confidence. The values are for one of them. DFT often gives a metal weak moments that the real one lacks, so this one's may not be real.", "This is the lowest state found from eight collinear starts. The list's distances and energies, per magnetic atom, are from rougher runs with fewer k-points, on the structure relaxed from parallel spins. With the full k-points, and relaxed only where that promised a gain, the best other state lies 0.7 meV per magnetic atom higher. The atoms that count as magnetic here are 1/5 of the V."]}}